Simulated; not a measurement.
{"formula": "Cs2LiCmCl6", "space_group": "Fm-3m", "property": "magnetic ground state among collinear orders", "method": {"name": "r²SCAN+rVV10", "program": "dft", "known_error": "On compounds of Ce, Yb and the actinides in our tests, it told rightly whether a magnet has a net moment or is an antiferromagnet in 29 of 41, and gave moments to 30 of 43 that have no magnetic order."}, "notes": ["The moments are spins alone, and a site's is that within a sphere whose radius is about 0.4 of its atom's shortest bond.", "The values with spin–orbit coupling rest on a further run, with no atom moved and the spins started along c. All the others leave it out.", "Nearly all the compounds of Cm from which the hull is built are copies of like elements' compounds, so a missing competing phase is likelier than usual.", "The gap of a halide in r²SCAN+rVV10 is typically 25 to 35% too narrow, by our tests.", "With spin–orbit coupling a gap in r²SCAN+rVV10 is usually too narrow, so it needn't be nearer the real one than the gap without."], "caution": "Some of these results are doubtful; see the notes after them.", "values": {"magnetic_order": "ferromagnetic", "kind_of_order_is_decided_in_this_method": false, "net_moment_μB_per_formula_unit": 7.0, "magnetisation_T": 0.28, "site_moments_μB": {"Cm": 6.65}, "with_spin_orbit": {"sizes_of_spin_moments_μB": {"Cm": 6.48}, "net_spin_moment_μB_per_formula_unit": 6.83}, "without_it_on_the_same_k_points": {"sizes_of_spin_moments_μB": {"Cm": 6.65}, "net_spin_moment_μB_per_formula_unit": 7.0}, "list_of_orders": [{"order": "spins opposed in half of the Cm–Cm pairs at 7.42 Å", "energy_meV_per_magnetic_atom": -0.2}, {"order": "spins opposed in 2/3 of the Cm–Cm pairs at 7.42 Å", "energy_meV_per_magnetic_atom": -0.1}, {"order": "parallel spins", "energy_meV_per_magnetic_atom": 0}]}, "structure": {"cell": {"a": 10.49}, "sites": [["Cs", "8c", 0.25, 0.25, 0.25], ["Li", "4a", 0, 0, 0], ["Cm", "4b", 0.5, 0.5, 0.5], ["Cl", "24e", 0.244, 0, 0]], "relaxed_in": "r²SCAN+rVV10", "starting_structure": "a guess, made by putting other elements into another crystal's structure, with its cell estimated from like compounds, by learned potentials and a fit to DFT's volumes"}, "ground_state": {"method": "r²SCAN+rVV10", "program": "dft", "energy_above_hull_meV_per_atom": 0}, "notes_on_the_results": {"notes": ["By their coarse meshes of k-points, the list's energies can be several meV off.", "The magnetic order is undecided, since the lowest states are too close to rank with confidence. One of them has opposed spins and no net moment, and the values are for another. The spins lie 7.4 Å or more apart and hardly couple, so they would be paramagnetic at all but the lowest temperatures.", "No state is clearly lower than this one, of those found from three collinear starts. The list's distances and energies, per Cm, are from rougher runs with fewer k-points, on the structure relaxed from parallel spins. With the full k-points, and relaxed only where that promised a gain, the best other state lies 0.1 meV per Cm lower. That is so slight that parallel spins are shown by convention."]}}